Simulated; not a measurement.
{"formula": "Ba2ZnSi2S7", "space_group": "C2/c", "property": "effective masses", "method": {"name": "r²SCAN+rVV10 without spin–orbit coupling or phonons, as the bare bands' conductivity masses, averaged over each edge's carriers at 300 K", "program": "The DFT code and BoltzTraP2 26.3.1", "known_error": "In our tests against HSE06 with spin–orbit coupling, r²SCAN's mean masses were 8% off for the electrons of 12 semiconductors and 13% off for the holes of nine, which were mostly too light."}, "notes": ["A carrier's mass is the harmonic mean over directions.", "The distance to the next band is the least at one k-point, among the states within 0.1 eV of the edge.", "Coordinates of k are in the reciprocal axes of the conventional cell.", "The remaining notes are on the crystal's structure and ground state.", "The gap in r²SCAN+rVV10 is typically 20 to 30% too narrow, by our tests."], "values": {"electron_mass_mₑ": 0.61, "electron_masses_by_direction_mₑ": {"at 7° from [10−1]": 0.43, "along b": 0.72, "at 7° from [101]": 0.83}, "electron_density_of_states_mass_mₑ": 0.59, "effective_density_of_conduction_states_at_300_K_per_cm3": 1.1e+19, "conduction_bottom_at": "Γ", "distance_to_the_next_conduction_band_eV": 0.18, "hole_mass_mₑ": 1.4, "hole_masses_by_direction_mₑ": {"at 2° from a": 1.1, "at 2° from the normal to the ab plane": 1.1, "along b": 2.9}, "hole_density_of_states_mass_mₑ": 2.0, "effective_density_of_valence_states_at_300_K_per_cm3": 6.9e+19, "valence_top_at": "zone-boundary point k = (0, 1, 0)", "distance_to_the_next_valence_band_eV": 0.02}, "structure": {"cell": {"a": 10.141, "b": 12.705, "c": 10.111, "beta": 112.51}, "sites": [["Ba", "8f", 0.2281, 0.0471, 0.4706], ["Zn", "4e", 0, 0.744, 0.25], ["Si", "8f", 0.1163, 0.2892, 0.1341], ["S", "4e", 0, 0.369, 0.25], ["S", "8f", 0.0241, 0.3694, 0.9356], ["S", "8f", 0.107, 0.1264, 0.1351], ["S", "8f", 0.1795, 0.143, 0.751]], "relaxed_in": "r²SCAN+rVV10", "starting_structure": "a guess, made by putting other elements into another crystal's structure, and relaxing or resizing it with learned potentials"}, "ground_state": {"method": "r²SCAN+rVV10", "program": "dft", "energy_above_hull_meV_per_atom": 12, "magnetic_order": "none"}, "run_times": {"this_property": ["r²SCAN+rVV10 single point with band energies, 5 runs (24 atoms, 18 k-points): from 12 s (bands at 33 k-points) to 63 s (bands at 320 k-points) on 16 vCPUs (AMD EPYC), summing to 3.8 min.", "BoltzTraP2, band interpolation and Boltzmann transport (24 atoms, 10 bands, 490 irreducible k-points): 4 s on 4 vCPUs (Intel Xeon).", "Together these used 60 vCPU-minutes."]}}